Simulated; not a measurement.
{"material": "P-3m1 GeSb₄Te₇(0001) on P-3m1 La₂O₂Se(0001)", "family": "junctions of semiconductors and insulators", "design": {"substrate": "La2O2Se", "film": "GeSb4Te7", "fit": 1}, "method": "Our DFT code. r²SCAN+rVV10 with PAW at 480 eV and a dipole correction, on two stoichiometric slabs that meet at one interface, in vacuum. A metal's slab is about 12 Å thick, and another's about 18 to 22 Å, or less in the densest crystals. The learned potential PET-MAD, with D3, thins the strained film, relaxes each slab's far face, and searches the placings of a few stored endings. It moves a magnetic metal, and some other magnets, only as a whole, and those thin as a usual metal does. For up to three pairs of endings, DFT then relaxes up to 6 Å on each side of the interface, with the rest of the film rigid, and the same atoms of each slab alone. The values are those of the pair with the highest work of separation less the cost of its two cuts, which is the potential's less what the bare slabs gain in DFT. Band edges are the unstrained bulk crystals' in HSE06, plus spin–orbit shifts from r²SCAN in VASP where an element is as heavy as Cu (in a magnet, only with Se, Br, Te or I). They are lined up by the atoms' potentials in each slab's middle, and followed to the interface along any field there. Where a metal's carriers enter r²SCAN's own bands, they are read just behind the relaxed atoms. The crystals were relaxed once beforehand in VASP's r²SCAN+rVV10, and PET-MAD ranked their faces.", "check_against_measurements": {"summary": "The valence offsets were compared with published measurements on 103 pairs, whatever face was measured, and the conduction offsets on 40, many of them derived from measured gaps. They were 0.91 and 0.93 eV off (root mean square). Half of the valence offsets were within 0.38 eV, but 19 missed by over 1 eV, and the worst by 3.9 eV. Sorted afterwards, those with a face that is said to be made neutral by a partly filled plane, or with a warning of a field, did no better than predicting no change, and those with a gap of over 6 eV were about 1.2 eV off. The work and the dipole are unchecked. About a fifth of the library was added after this comparison: most of its magnets, ordered alloys and semimetals, every crystal of over 24 atoms, and those with Pr, Nd or a noble gas.", "properties": {"valence offset": {"bar": "missed, with a mean error in a change of 0.92 eV, against a bar of 0.35 and 1.76 for predicting no change", "least_change_taken_as_resolved": "0.95 eV"}, "conduction offset": {"bar": "missed, with a mean error in a change of 0.70 eV, against a bar of 0.35 and 1.42 for predicting no change", "least_change_taken_as_resolved": "0.95 eV"}}}, "no_result": "The band edges of bulk GeSb₄Te₇ couldn't be calculated, so no DFT was run on the interface. The electrons did not reach self-consistency.", "run_times": ["structure search with the learned potential PET-MAD and D3 (27 atoms): 71 s on 16 vCPUs (AMD EPYC).", "r²SCAN+rVV10 potentials and edges of a bulk crystal in our DFT code, 2 runs (5 to 12 atoms): 5 to 17 s each on 16 vCPUs (AMD EPYC).", "HSE06 band edges of a bulk crystal in our DFT code, 2 runs (5 to 12 atoms): 7 to 36 s each on 16 vCPUs (AMD EPYC)."]}